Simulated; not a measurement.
{"subject": "a clean grain boundary", "material": "RuAl (CsCl type)", "boundary": "Σ27 (552)[1-10] symmetric tilt boundary", "method": "Plane-wave PAW DFT in our DFT code, at 0 K, without vibrations or spin–orbit coupling. The cell is a periodic bicrystal of 124 atoms, with two equivalent boundaries about 13 Å apart. r²SCAN relaxed its atoms (to 0.01 eV/Å, from a shaken start in place of the program's test for saddles) and its third vector, with the other two held at r²SCAN's bulk lattice. The boundary's energy is the bicrystal's excess over the perfect crystal, on the same k-points in the plane. The work of separation is the energy to part one boundary into two faces in the same repeat, so it has no plastic work and no larger reconstruction. The faces are as the cut leaves them, and may keep part of the boundary. r²SCAN relaxed the faces on a coarser mesh, and their energy is on the bicrystal's. The values in PBEsol and RPBE are single points on r²SCAN's structures, scaled evenly to each method's own bulk volume. The bicrystal's mesh has 56 k-points, a Gaussian smearing of 0.15 eV is extrapolated to none, and the smooth cutoff's middle is 450 eV in r²SCAN, 450 eV in PBEsol and 450 eV in RPBE. The search for lower electronic states was on for these energies.", "search": "Potentials only proposed the structures. 2,755 trials, many with annealing, varied the grains' slide and the boundary's number of atoms, in repeats of up to 2 coincidence cells, at the crystal's own composition. Most ran on the learned potential NEP89, and the learned potential PET-MAD ranked the best. The first two searches, which were independent, did not end on the same energy. r²SCAN relaxed 4 candidates, and this is the lowest that ended soundly, or the simplest within 0.003 J/m² plus 0.7% of it. The cut is the weakest that the potential found among 108 flat and wavy ones.", "lab_check": "Our energies of conducting compounds' boundaries have no lab check, as we found no usable measurement.", "our_tests": "These are of samples from all our crystals. Of 62 boundaries searched again, about three times as long and from other seeds, 4 fell by 3 to 5% in energy and no other by over 1%. In 30, grains 1.7 times as thick changed the energy by 1.3% on average (at most 6.5%), and the excess volume by 0.03 Å (10% of its mean). Relaxing 13 again, with no symmetry and the program's own tolerances and test for saddles, left 12 within 0.5%, while one grain of the other transformed. On six, VASP's r²SCAN was within 3% of our DFT code's in the work of separation, and in the energy within 4%, or 0.003 J/m² for a twin of 0.02.", "doubts": ["Its work of separation is an upper bound, as a larger repeat or a further search may find a weaker cut."], "geometry": {"relation": "The upper grain is the lower one turned by 180° about the boundary's normal.", "disorientation_deg": 31.6, "lower_grain's_directions": {"x": "[1-10]", "y": "[11-5]"}, "r²SCAN_lattice_constants_A": [2.983, 2.983, 2.983], "in_series": ["symmetric tilt about [1-10], at 148.4° (the tilt angle, which is 0° on (001))"]}, "boundary_energy_J_m2": {"r²SCAN": 1.704, "PBEsol": 1.707, "RPBE": 1.524}, "work_of_separation_J_m2": {"r²SCAN": 3.73, "PBEsol": 3.93, "RPBE": 3.12}, "agreement": "The methods agree on the sign of the boundary's energy, and span 11% of r²SCAN's value. The methods agree on the sign of the work of separation, and span 22% of r²SCAN's value.", "r²SCAN_form": {"about": "A bond joins unlike atoms within 3.23 Å, so any between like atoms go uncounted. An atom is disturbed if its nearest shells, of twelve or more atoms, lie, as a root mean square, over a tenth of the shortest bond from their places in either grain. A hole's radius is the distance from its middle to the nearest nucleus. Counts are for one boundary.", "excess_volume_A3_per_A2": 0.4, "repeat_in_coincidence_cells": 1, "repeat's_area_A2": 65.4, "the_boundary's_plane_is": "no mirror or glide plane", "disturbed_atoms_per_nm2": 38.2, "net_bonds_missing_per_nm2": 19.9, "bonds_cut_in_separation_per_nm2": 18.4, "shortest_distances_A": {"bicrystal": {"Al–Al": 2.52, "Al–Ru": 2.32, "Ru–Ru": 2.44}, "bulk": {"Al–Al": 2.98, "Al–Ru": 2.58, "Ru–Ru": 2.98}}, "roomiest_hole's_radius_A": {"bicrystal": 2.1, "bulk": 1.67}}, "r²SCAN_sites": {"about": "The 12 most disturbed of the boundary's unlike sites, and then the bulk's.", "columns": ["element", "height_over_the_boundary_A", "in_each_repeat", "bonds", "shortest_bond_A", "mean_bond_A", "voronoi_volume_A3", "moment_muB"], "rows": [["Ru", -0.21, 1, 5, 2.47, 2.74, 13.5, 0.33], ["Al", -0.05, 1, 6, 2.36, 2.58, 13.5, 0.0], ["Al", -1.28, 1, 6, 2.32, 2.53, 14.2, 0.0], ["Al", 1.11, 1, 6, 2.33, 2.5, 13.9, 0.0], ["Ru", -0.06, 1, 5, 2.65, 2.72, 14.9, 0.15], ["Ru", 1.06, 1, 8, 2.61, 2.72, 15.1, 0.08], ["Al", 2.38, 1, 6, 2.46, 2.55, 14.0, 0.0], ["Ru", 1.54, 1, 8, 2.6, 2.7, 15.0, -0.01], ["Ru", -0.03, 1, 7, 2.59, 2.65, 14.7, 0.0], ["Al", 1.48, 1, 7, 2.5, 2.55, 13.3, 0.0], ["Ru", -1.13, 1, 9, 2.5, 2.72, 15.4, -0.01], ["Ru", 2.61, 1, 7, 2.4, 2.54, 13.5, 0.0], ["Ru", "bulk", null, 8, 2.58, 2.58, 13.3, 0.0], ["Al", "bulk", null, 8, 2.58, 2.58, 13.3, 0.0]]}, "r²SCAN_other_forms": [{"repeat_in_coincidence_cells": 1, "boundary_energy_J_m2": 1.735, "excess_volume_A3_per_A2": 0.32}, {"repeat_in_coincidence_cells": 1, "boundary_energy_J_m2": 1.755, "excess_volume_A3_per_A2": 0.39}], "r²SCAN_structure": {"about": "The relaxed bicrystal, in Cartesian Å. One boundary lies at z = 12.99, and the other at about 0.", "cell": [[4.219, 0.0, 0.0], [0.0, 15.5, 0.0], [0.0, 0.0, 25.978]], "atoms": ["Al 1.05 12.91 0.47", "Ru 3.16 11.55 1.02", "Ru 1.05 2.64 1.06", "Al 3.16 4.17 1.11", "Al 1.05 10.26 1.48", "Ru 3.16 8.75 1.54", "Al 3.16 1.12 1.56", "Ru 1.05 15.06 2.09", "Al 1.05 7.37 2.38", "Al 3.16 13.63 2.51", "Ru 3.16 6.04 2.61", "Ru 1.05 12.28 2.98", "Al 1.05 4.53 3.01", "Ru 3.16 3.07 3.27", "Al 3.16 10.80 3.44", "Al 1.05 1.66 3.67", "Ru 1.05 9.39 3.83", "Ru 3.16 0.18 4.03", "Al 3.16 7.98 4.23", "Al 1.05 14.28 4.60", "Ru 1.05 6.50 4.69", "Ru 3.16 12.83 4.98", "Al 3.16 5.04 5.02", "Ru 1.05 3.63 5.38", "Al 1.05 11.39 5.42", "Al 3.16 2.21 5.72", "Ru 3.16 9.94 5.84", "Ru 1.05 0.79 6.15", "Al 1.05 8.51 6.29", "Al 3.16 14.86 6.53", "Ru 3.16 7.07 6.67", "Ru 1.05 13.40 6.99", "Al 1.05 5.64 7.11", "Al 3.16 11.96 7.41", "Ru 3.16 4.23 7.45", "Al 1.05 2.82 7.81", "Ru 1.05 10.52 7.87", "Ru 3.16 1.36 8.16", "Al 3.16 9.07 8.26", "Al 1.05 15.38 8.57", "Ru 1.05 7.66 8.75", "Ru 3.16 13.98 8.98", "Al 3.16 6.20 9.16", "Al 1.05 12.57 9.39", "Ru 1.05 4.79 9.57", "Al 3.16 3.35 9.84", "Ru 3.16 11.09 9.84", "Ru 1.05 1.82 10.19", "Al 1.05 9.70 10.37", "Al 3.16 0.52 10.49", "Ru 3.16 8.26 10.72", "Ru 1.05 14.64 11.15", "Al 1.05 6.78 11.22", "Al 3.16 13.08 11.33", "Al 1.05 3.66 11.71", "Ru 1.05 11.82 11.82", "Ru 3.16 5.19 11.86", "Al 3.16 10.40 12.33", "Ru 3.16 15.10 12.78", "Ru 1.05 1.07 12.93", "Al 3.16 7.45 12.94", "Ru 1.05 8.95 12.95", "Al 3.16 2.59 13.46", "Ru 1.05 3.95 14.01", "Ru 3.16 12.86 14.05", "Al 1.05 11.33 14.10", "Al 3.16 5.24 14.47", "Ru 1.05 6.75 14.53", "Al 1.05 14.38 14.55", "Ru 3.16 0.44 15.08", "Al 3.16 8.13 15.37", "Al 1.05 1.87 15.50", "Ru 1.05 9.46 15.60", "Ru 3.16 3.22 15.97", "Al 3.16 10.97 16.00", "Ru 1.05 12.43 16.26", "Al 1.05 4.70 16.42", "Al 3.16 13.84 16.66", "Ru 3.16 6.11 16.81", "Ru 1.05 15.32 17.02", "Al 1.05 7.52 17.22", "Al 3.16 1.22 17.58", "Ru 3.16 9.00 17.68", "Ru 1.05 2.67 17.97", "Al 1.05 10.46 18.01", "Ru 3.16 11.87 18.37", "Al 3.16 4.11 18.41", "Al 1.05 13.29 18.71", "Ru 1.05 5.56 18.82", "Ru 3.16 14.71 19.13", "Al 3.16 6.99 19.28", "Al 1.05 0.64 19.52", "Ru 1.05 8.43 19.66", "Ru 3.16 2.10 19.98", "Al 3.16 9.86 20.10", "Al 1.05 3.54 20.40", "Ru 1.05 11.27 20.44", "Al 3.16 12.68 20.80", "Ru 3.16 4.98 20.86", "Ru 1.05 14.14 21.15", "Al 1.05 6.43 21.25", "Al 3.16 0.12 21.56", "Ru 3.16 7.84 21.74", "Ru 1.05 1.52 21.97", "Al 1.05 9.30 22.15", "Al 3.16 2.93 22.38", "Ru 3.16 10.71 22.56", "Al 1.05 12.15 22.82", "Ru 1.05 4.41 22.83", "Ru 3.16 13.68 23.18", "Al 3.16 5.80 23.36", "Al 1.05 14.98 23.48", "Ru 1.05 7.24 23.71", "Ru 3.16 0.86 24.14", "Al 3.16 8.72 24.21", "Al 1.05 2.42 24.32", "Al 3.16 11.84 24.69", "Ru 3.16 3.68 24.81", "Ru 1.05 10.31 24.85", "Al 1.05 5.11 25.32", "Ru 1.05 0.40 25.77", "Ru 3.16 14.43 25.92", "Al 1.05 8.05 25.93", "Ru 3.16 6.55 25.94"]}, "notes_on_the_results": {"doubts": ["In r²SCAN the bicrystal is spin-polarised.", "In r²SCAN and RPBE the cleaved cell is spin-polarised."]}, "run_times": ["search for the boundary's low forms, on the learned potential NEP89 (in LAMMPS) and the learned potential PET-MAD, 4 runs: 760 to 1,796 s each on 16 vCPUs (AMD EPYC, Intel Xeon).", "r²SCAN relaxation of the bulk, in our DFT code (2 atoms): 21 s on 16 vCPUs (AMD EPYC).", "r²SCAN relaxation of one form of the boundary, with single points of it and of the perfect crystal, in our DFT code, 3 runs (120 to 124 atoms): 439 to 653 s each on 16 vCPUs (AMD EPYC).", "r²SCAN relaxation of one form of the boundary, with single points of it and of the perfect crystal, in our DFT code (244 atoms): 714 s on 32 vCPUs (AMD EPYC).", "r²SCAN single points of the bicrystal and the perfect crystal, in our DFT code, 3 runs (120 to 124 atoms): 1,423 to 1,849 s each on 32 vCPUs (AMD EPYC, Intel Xeon).", "search for the weakest cut, on the learned potential PET-MAD (124 atoms): 149 s on 16 vCPUs (AMD EPYC).", "r²SCAN relaxation and single point of the cleaved cell, in our DFT code (124 atoms): 2,211 s on 32 vCPUs (AMD EPYC).", "PBEsol relaxation of the bulk, in our DFT code (2 atoms): 11 s on 16 vCPUs (AMD EPYC).", "PBEsol single points of the bicrystal and the perfect crystal, in our DFT code (124 atoms): 1,158 s on 16 vCPUs (AMD EPYC).", "PBEsol single point of the cleaved cell, in our DFT code (124 atoms): 303 s on 32 vCPUs (AMD EPYC).", "RPBE relaxation of the bulk, in our DFT code (2 atoms): 16 s on 16 vCPUs (AMD EPYC).", "RPBE single points of the bicrystal and the perfect crystal, in our DFT code (124 atoms): 635 s on 16 vCPUs (Intel Xeon).", "RPBE single point of the cleaved cell, in our DFT code (124 atoms): 296 s on 32 vCPUs (AMD EPYC)."]}